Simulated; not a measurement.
{"formula": "SrRu4Bi12", "space_group": "Im-3", "property": "orbital make-up of the electronic states", "method": {"name": "r²SCAN+rVV10, with Löwdin's projections of the states", "program": "our DFT code", "known_error": "In our tests on 61 crystals, our DFT code and VASP agreed within 0.05 eV on a centre and 1 point on a share nine times in ten, but another choice of orbitals often changes a share by 10 to 60% of itself, and typically moves a centre by 0.1 eV, or by 0.3 for an early metal's d and 0.7 for a metal's p."}, "notes": ["Our DFT code projects the states on free atoms' orbitals, made orthogonal by Löwdin's method, and our own script averages over energy, so counts and shares are approximate.", "A shell's centre is the mean energy of the middle 80% of its filled states, over all its element's atoms, and its marks are the means around their 10% and 90% points. Its count includes its share of the bonds, so a formally empty shell has one too.", "Energies are from the Fermi level, and states are counted down to −12 eV, or −17 for Bi 6s and Bi 6p. A shell may have gaps between its marks, so its centre is a mean and needn't be a level. Weight in a distant band can pull a mark far out, and the centre too.", "Densities of states are of both spins, and are converged to about 5%, except beside narrow peaks and in dips. Those at the Fermi level are averaged over about 0.1 eV, so beside a steep edge they take in its tail.", "The rest of the states lies in shells that aren't named, such as most elements' outer s, or in no orbital, as between the atoms. Most metals' empty p shells aren't projected on, so their neighbours' counts and shares take in part of that weight.", "The empty d shell of Sr is projected on for the shares, and not for the counts.", "The d shell of Sr is wide enough to take in part of the neighbours' states, so its weight at the Fermi level can be too high.", "These states are calculated without spin–orbit coupling, which would split Bi 6p."], "caution": "The crystal's structure or ground state is in some doubt; see the notes after the results.", "structure": {"cell": {"a": 9.692}, "sites": [["Sr", "2a", 0, 0, 0], ["Ru", "8c", 0.25, 0.25, 0.25], ["Bi", "24g", 0, 0.161, 0.3378]], "relaxed_in": "r²SCAN+rVV10", "starting_structure": "a guess, made by putting other elements into another crystal's structure, and relaxing or resizing it with learned potentials"}, "values": {"filled_shells": {"Ru 4d": {"electrons_per_atom": 7.6, "centre_eV": -1.66, "lower_mark_eV": -3.7, "upper_mark_eV": -0.4}, "Bi 6s": {"electrons_per_atom": 1.8, "centre_eV": -10.63, "lower_mark_eV": -12.2, "upper_mark_eV": -7.2}, "Bi 6p": {"electrons_per_atom": 3.2, "centre_eV": -2.51, "lower_mark_eV": -5.7, "upper_mark_eV": -0.4}}, "states_at_the_fermi_level_per_eV_per_atom": 0.76, "mean_states_per_eV_per_atom_in_ranges_from_the_fermi_level": {"−1.5 to 0 eV": 1.11, "−0.3 to 0 eV": 1.09, "0 to 0.3 eV": 0.39, "0 to 1.5 eV": 0.32}, "shares_at_the_fermi_level_percent": {"Bi 6p": 58, "Ru 4d": 36, "Bi 6s": 2, "Sr 4d": 1, "the rest": 3}, "states_at_the_fermi_level_per_eV_per_atom_of_its_element": {"Sr 4d": 0.17, "Ru 4d": 1.15, "Bi 6s": 0.017, "Bi 6p": 0.63}}, "ground_state": {"method": "r²SCAN+rVV10", "program": "our DFT code", "energy_above_hull_meV_per_atom": 56, "magnetic_order": "none"}, "notes_on_the_results": {"notes": ["Within 1.5 eV of the Fermi level the density of states, per eV and atom and averaged over about 0.1 eV, is highest (1.45) at −1.05 eV. It stays above half of that from −2.58 to +0.03 eV, which reaches beyond those 1.5 eV. Within 1.5 eV of the Fermi level it is lowest (0.004) at +0.55 eV.", "The remaining notes are on the crystal's structure and ground state.", "Spin–orbit coupling takes the ground state's density of states at the Fermi level from 0.76 to 0.49 per eV per atom. So large a change may come from a sharp peak, and is then unreliable."]}, "run_times": {"this_property": ["Our DFT code, r²SCAN+rVV10 single point with density of states, 2 runs (17 atoms, 5×5×5 k-mesh, 10×10×10 k-mesh for the density of states): 32 to 36 s each on 16 vCPUs (Intel Xeon).", "Of these, the runs added for the analysis of the shells (methods run: r²SCAN+rVV10) used 9.6 vCPU-minutes.", "Of these, the runs added for the analysis of the Fermi level (methods run: r²SCAN+rVV10) used 8.5 vCPU-minutes.", "A calculation may also rest on runs that weren't added for it."]}}